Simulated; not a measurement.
{"reaction": "WF6 + SiH(OSiH3)3 → W(Si(OSiH3)3)F5 + HF", "site": "SiH(OSiH3)3 stands for a hydride. The surface is silica.", "what": "Exchange. It breaks W–F and H–Si, and makes W–Si and H–F.", "about": "In area-selective deposition, unwanted growth often starts at a few sites or flaws of the surface that should stay bare. This is one first reaction at such a site, of a precursor, a fragment of one, an inhibitor, a co-reactant or a by-product. The second reactant is a small molecule that stands for one site of a surface, and its other groups only cap the bonds that would go on into the solid. It's free in the gas, so it lacks the solid's stiffness, crowding and neighbouring sites, and a cap that bends round and binds can set a value or a trend. Each molecule is taken as a monomer, though some dimerise, as many of Al's do. The entropies and rates are those of two free molecules, so they don't give a chance of sticking to a surface. The reaction was listed by rule, so the same pair may react faster in another way, and its molecules may never have been made. A complex may be held by a cap, and needn't be the lowest. Formulas show which atoms were joined at the start, and no multiple bonds.", "method": {"program": "PySCF 2.15.1, in Gaussian basis sets with density fitting. Elements beyond Kr have scalar-relativistic core potentials, and lighter ones no relativity.", "search": "The learned potential OrbMol-v2 searched each molecule's shapes, conformers and spins. It sought the path from random guesses with the bonds half made, and by drawing the free molecules together, and followed each saddle down on both sides. Isomers of one complex are taken to interconvert freely.", "structures": "The lowest few forms of each molecule and the lowest path's saddles were relaxed in ωB97X-D3(BJ), in def2-TZVP with def2-SVP on C and H. So were that path's intermediates, and the reactants' complex and the deepest one where the potential binds them by over 34 kJ/mol, in one whole spin. That functional also gave the harmonic vibrations (by finite differences), the dipoles, the Mayer bond orders and the Hirshfeld charges, whose free atoms are spherical, spin-restricted Hartree–Fock ones.", "energies": "Single points on those structures in def2-TZVPD, with no counterpoise correction. ωB97M-V is the main method, and each molecule has the spin that is lowest in it. Open shells are unrestricted, and so is a singlet saddle, pair's complex or molecule with a partly filled d shell, where ωB97X-D3(BJ) finds that lower. Those states were tested for stability only in that functional, from which the others start. The d⁰ molecules of Cr, Ru and Os were tested too, unless a doubt says otherwise, but are taken as open shells only where all four functionals prefer that by 8 kJ/mol or more, since exact exchange favours it. Other singlet molecules are restricted and untested. r²SCAN has no exact exchange, and usually puts barriers too low. Spin–orbit coupling is left out, but for the levels of free O, OH and halogen atoms, which are from separate first-order PBE0 runs in our DFT code.", "thermal_terms": "Ideal gases at 1 bar, of rigid rotors with unscaled harmonic vibrations, each in one conformer. The entropy of modes under about 100 cm⁻¹ is damped by Grimme's formula. All the methods share these terms.", "rates": "Transition-state theory from the free reactants over each saddle, with Eckart's tunnelling. That is in series with their meeting, as hard spheres 5 Å across, and with the products' parting, by detailed balance with such a meeting (or for a single product, with its falling apart at kT/h). They're forward rates, in the limit of high pressure, with any complex in a steady state. An error of 10 kJ/mol changes one eightfold at 300 °C. The shared entropies' error can be tenfold too, and isn't in the spread."}, "known_errors": ["Against measurements on small molecules, ωB97M-V missed three of our five marks. Its reaction enthalpies are off by 7 kJ/mol on average (8%) in 27 cases with no transition metal, which passed, and by 20 (24%) in 14 with one, which missed. Its 16 rates of abstraction are off threefold on average, which passed. Its 12 other rates are off twentyfold, and their changes between like cases by 106%, which missed. The worst are its only two of transition metals: Ti(NMe2)4 with NH3 is ten million times too slow, for no known reason, and Fe(CO)4 with H2, which changes spin, 20,000 times too fast. Its 20 activation energies are off by 7 kJ/mol (42%), which missed. In that order CCSD(T), which lacks that Ti case, is off by 6%, 16%, elevenfold, eightfold and 21%. Four more cases have no calculated rate. Nearly all the rates are of silanes and germanes, and none is of Mo, W, Ru, Rh or Ir, nor of an exchange between centres, a silylation, an addition to an oxo or a transfer of O.", "In 47 random cases with a rate, most of them small, a separate search from other random starts gave one over ten times higher in 1 (2%), by 300,000 times, and over ten times lower in 2.", "DFT refines only the potential's lowest saddle for a stage, unless that fails. ", "No site's model was checked against a measurement on a surface. So a small difference between two sites may be chance."], "molecules": {"WF6": {"spin": "singlet", "reacting_bonds": ["W–F 1.84 Å, order 1.09"], "charges_e": ["W +0.99"], "dipole_D": 0.0, "symmetry_number": 24}, "SiH(OSiH3)3": {"spin": "singlet", "reacting_bonds": ["H–Si 1.47 Å, order 0.97"], "dipole_D": 0.9, "symmetry_number": 3}, "W(Si(OSiH3)3)F5": {"spin": "singlet", "reacting_bonds": ["W–Si 2.56 Å, order 0.82"], "charges_e": ["W +0.81"], "dipole_D": 1.45, "symmetry_number": 1}, "HF": {"spin": "singlet", "reacting_bonds": ["H–F 0.93 Å, order 0.97"], "dipole_D": 1.9, "symmetry_number": 1}}, "reaction_enthalpy_at_298_K_kJ_mol": {"ωB97M-V": 146.8, "PW6B95-D3(BJ)": 138.8, "PBE0-D3(BJ)": 143.3, "r²SCAN-D4": 168.8, "range": "30.0 kJ/mol, 20% of their mean size", "signs": "agree"}, "of_which_zero_point_kJ_mol": -1.8, "reaction_entropy_at_298_K_J_mol_K": -13.8, "ωB97M-V_reaction_free_energy_at_1_bar_kJ_mol": {"100 °C": 152.4, "200 °C": 154.2, "300 °C": 155.8, "400 °C": 157.4}, "paths": [{"whole_spin": "singlet", "tries": 176, "path": "The lowest found. A lower one may exist.", "stages": [{"saddle_between": "the reactants' complex and the products' complex, by descents on the potential, whose saddle is like this one", "imaginary_mode_cm-1": "1037i", "enthalpy_over_the_free_reactants_at_298_K_kJ_mol": {"ωB97M-V": 210.3, "PW6B95-D3(BJ)": 200.3, "PBE0-D3(BJ)": 198.7, "r²SCAN-D4": 198.5, "range": "11.8 kJ/mol, 6% of their mean size", "signs": "agree"}, "of_which_zero_point_kJ_mol": -2.9, "entropy_at_298_K_J_mol_K": -168.7, "parting": ["W–F 2.12 Å, order 0.55", "H–Si 1.83 Å, order 0.24"], "forming": ["W–Si 2.80 Å, order 0.60", "H–F 1.15 Å, order 0.40"], "other_bonds_between_the_two": ["W–H 1.95 Å, order 0.24", "F–Si 2.28 Å, order 0.17"], "charge_on_the_first_reactants_atoms_e": -0.1, "structure_Å": "W 0.00 0.00 0.00; F 1.83 0.15 -0.16; F 0.37 1.92 0.13; F -0.04 -0.14 1.83; F -1.90 -0.94 0.12; F -0.45 0.24 -1.76; F 0.29 -1.81 -0.23; Si -0.16 3.38 2.64; H 0.86 2.36 2.96; H -0.70 3.98 3.88; H 0.41 4.44 1.77; O -1.45 2.66 1.88; Si -1.88 2.02 0.47; H -1.92 0.20 0.24; O -3.41 1.49 0.65; Si -4.36 1.18 1.98; H -3.62 0.30 2.92; H -4.71 2.46 2.65; H -5.58 0.50 1.50; O -1.86 2.95 -0.83; Si -0.84 3.85 -1.78; H -1.70 4.67 -2.66; H 0.01 2.95 -2.59; H 0.00 4.73 -0.93"}]}], "rates": {"°C": [100, 200, 300, 400], "log10_rate_constant_cm3_per_molecule_and_s": {"ωB97M-V": [-44.4, -38.2, -34.1, -31.1], "PW6B95-D3(BJ)": [-43.0, -37.1, -33.1, -30.4], "PBE0-D3(BJ)": [-42.8, -36.9, -33.0, -30.2], "r²SCAN-D4": [-42.8, -36.9, -33.0, -30.2], "range": [1.6, 1.3, 1.1, 0.9]}, "ωB97M-V_log10_chance_per_collision": [-34.7, -28.6, -24.5, -21.6], "ωB97M-V_limited_at_300_°C_by": "a saddle", "ωB97M-V_tunnelling_factor_at_the_highest_saddle": [2.1, 1.6, 1.4, 1.2]}, "run_times": ["search over shapes, conformers and spins, with the learned potential OrbMol-v2, 4 runs (2 to 22 atoms): 12 to 152 s each on 4 vCPUs (AMD EPYC, Intel Xeon).", "ωB97X-D3(BJ) relaxations and vibrations, and single points in four functionals, in PySCF, 2 runs (7 to 17 atoms): 278 to 1,118 s each on 8 vCPUs (AMD EPYC).", "ωB97X-D3(BJ) relaxations and vibrations, and single points in four functionals, in PySCF (22 atoms): 5,412 s on 32 vCPUs (AMD EPYC).", "ωB97X-D3(BJ) relaxations and vibrations, and single points in four functionals, in PySCF (2 atoms): 10 s on 4 vCPUs (AMD EPYC).", "search for a reaction's path, with the learned potential OrbMol-v2, 2 runs (24 atoms): 1,067 to 1,194 s each on 16 vCPUs (AMD EPYC).", "ωB97X-D3(BJ) saddle search and vibrations, and single points in four functionals, in PySCF (24 atoms): 3,431 s on 32 vCPUs (Intel Xeon)."]}